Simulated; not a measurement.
{"formula": "Li2ReH9", "space_group": "Cm", "property": "effective masses", "method": {"name": "r²SCAN without spin–orbit coupling or phonons, as the bare bands' conductivity masses, averaged over each edge's carriers at 300 K", "program": "The DFT code and BoltzTraP2 26.3.1", "known_error": "We have no test on bands as narrow as its holes', whose masses depend strongly on the functional, and whose real carriers often hop as small polarons, while in our tests the electrons' masses of 12 semiconductors were 8% off HSE06's."}, "notes": ["A carrier's mass is the harmonic mean over directions.", "The distance to the next band is the least at one k-point, among the states within 0.1 eV of the edge.", "Spin–orbit coupling on its heavy atoms can change the masses markedly.", "Coordinates of k are in the reciprocal axes of the conventional cell.", "The remaining notes are on the crystal's structure and ground state.", "The gap in r²SCAN is typically 20 to 30% too narrow, by our tests.", "With spin–orbit coupling a gap in r²SCAN is usually too narrow, so it needn't be nearer the real one than the gap without."], "caution": "The crystal's structure or ground state is in some doubt; see the notes after the results.", "values": {"electron_mass_mₑ": 2.3, "electron_masses_by_direction_mₑ": {"along b": 1.8, "at 4° from [101]": 2.4, "at 26° from [10−1]": 2.8}, "electron_density_of_states_mass_mₑ": 4.5, "effective_density_of_conduction_states_at_300_K_per_cm3": 2.4e+20, "conduction_bottom_at": "zone-boundary point k = (0, 1, 0.5)", "distance_to_the_next_conduction_band_eV": 0.32, "hole_mass_mₑ": 6.1, "hole_masses_by_direction_mₑ": {"along c": 3.1, "along b": 7.8, "normal to the bc plane": 27}, "hole_density_of_states_mass_mₑ": 8.0, "effective_density_of_valence_states_at_300_K_per_cm3": 5.7e+20, "valence_top_at": "zone-boundary point k = (0, 0, 0.5)", "distance_to_the_next_valence_band_eV": 0.08}, "structure": {"cell": {"a": 8.562, "b": 13.771, "c": 5.004, "beta": 95.92}, "sites": [["Li", "2a", 0, 0, 0], ["Li", "2a", 0.3227, 0, 0.4579], ["Li", "4b", 0.0694, 0.2846, 0.8507], ["Li", "4b", 0.2686, 0.3656, 0.3695], ["Re", "2a", 0.6459, 0, 0.8486], ["Re", "4b", 0.1237, 0.1711, 0.3602], ["H", "2a", 0.4517, 0, 0.8373], ["H", "2a", 0.7816, 0, 0.6224], ["H", "2a", 0.7811, 0, 0.1213], ["H", "4b", 0.0683, 0.4248, 0.6016], ["H", "4b", 0.0739, 0.4247, 0.0731], ["H", "4b", 0.0541, 0.2839, 0.3341], ["H", "4b", 0.1674, 0.0946, 0.6208], ["H", "4b", 0.1754, 0.0881, 0.1357], ["H", "4b", 0.2237, 0.2388, 0.6041], ["H", "4b", 0.2254, 0.232, 0.14], ["H", "4b", 0.2492, 0.3965, 0.8629], ["H", "4b", 0.3143, 0.1481, 0.3979], ["H", "4b", 0.4864, 0.3174, 0.0919], ["H", "4b", 0.486, 0.3104, 0.5751], ["H", "4b", 0.4981, 0.4215, 0.356]], "relaxed_in": "r²SCAN", "starting_structure": "a guess, made by putting other elements into another crystal's structure, and relaxing or resizing it with learned potentials"}, "ground_state": {"method": "r²SCAN", "program": "dft", "energy_above_hull_meV_per_atom": 0, "magnetic_order": "none"}, "notes_on_the_results": {"notes": ["The remaining notes are on the crystal's structure and ground state.", "The crystal's relaxation moved far from the starting structure."]}, "run_times": {"this_property": ["r²SCAN single point with band energies, 5 runs (36 atoms, 36 k-points): from 5 s (bands at 54 k-points) to 39 s (bands at 320 k-points) on 16 vCPUs, summing to 2.0 min.", "r²SCAN single point with band energies (36 atoms, 36 k-points, bands at 1 k-point): 12 s on 4 vCPUs (Intel Xeon).", "BoltzTraP2, band interpolation and Boltzmann transport (36 atoms, 6 bands, 567 irreducible k-points): 8 s on 4 vCPUs (AMD EPYC).", "Together these used 33 vCPU-minutes."]}}